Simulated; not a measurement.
{"reaction": "GeCl3I + HI → GeCl2I2 + HCl", "what": "Protolysis in the gas: the I of HI takes the place of Cl on Ge, and that leaves with its H.", "about": "One reaction of two uncharged molecules in the gas. The first is a precursor for atomic layer or chemical vapour deposition, a fragment of one or the product of its earlier exchanges, and the other a co-reactant, etchant, by-product or radical that it may meet. Such reactions run where doses overlap, and are only analogues of those on a surface. The reaction was listed by rule, so the same pair may react faster in another way, and its molecules may never have been made. Each is taken as a monomer, though some, such as BH3 and many of Al's, dimerise. Formulas show which atoms are joined, and no multiple bonds.", "method": {"program": "PySCF 2.15.1, in Gaussian basis sets with density fitting. Elements beyond Kr have scalar-relativistic core potentials, and lighter ones no relativity.", "search": "The learned potential OrbMol-v2 searched each molecule's shapes, conformers and spins. It sought the path from random guesses with the bonds half made, and by drawing the free molecules together, and followed each saddle down on both sides. Isomers of one complex are taken to interconvert freely.", "structures": "The lowest few forms of each molecule and the lowest path's saddles were relaxed in ωB97X-D3(BJ), in def2-TZVP with def2-SVP on C and H. So were that path's intermediates, and the reactants' complex and the deepest one where the potential binds them by over 34 kJ/mol, in one whole spin. That functional also gave the harmonic vibrations (by finite differences), the dipoles, the Mayer bond orders and the Hirshfeld charges, whose free atoms are spherical, spin-restricted Hartree–Fock ones.", "energies": "Single points on those structures in def2-TZVPD, with no counterpoise correction. ωB97M-V is the main method, and each molecule has the spin that is lowest in it. Open shells are unrestricted, and so is a singlet saddle, pair's complex or molecule with a partly filled d shell, where ωB97X-D3(BJ) finds that lower. Those states were tested for stability only in that functional, from which the others start. The d⁰ molecules of Cr, Ru and Os were tested too, unless a doubt says otherwise, but are taken as open shells only where all four functionals prefer that by 8 kJ/mol or more, since exact exchange favours it. Other singlet molecules are restricted and untested. r²SCAN has no exact exchange, and usually puts barriers too low. Spin–orbit coupling is left out, but for the levels of free O, OH and halogen atoms, which are from separate first-order PBE0 runs in our DFT code.", "CCSD(T)": "On restricted Hartree–Fock orbitals with a frozen core, in def2-TZVPP, plus MP2's change on going to def2-QZVPP. It isn't extrapolated to a complete basis. Transition metals' outer s and p shells, and the d shells of Ga to Br and In to I, are correlated in these valence bases with no counterpoise correction, which overbinds their saddles and complexes (by up to 26 kJ/mol, or 39%, in a few tests in MP2).", "thermal_terms": "Ideal gases at 1 bar, of rigid rotors with unscaled harmonic vibrations, each in one conformer. The entropy of modes under about 100 cm⁻¹ is damped by Grimme's formula. All the methods share these terms.", "rates": "Transition-state theory from the free reactants over each saddle, with Eckart's tunnelling. That is in series with their meeting, as hard spheres 5 Å across, and with the products' parting, by detailed balance with such a meeting (or for a single product, with its falling apart at kT/h). They're forward rates, in the limit of high pressure, with any complex in a steady state. An error of 10 kJ/mol changes one eightfold at 300 °C. The shared entropies' error can be tenfold too, and isn't in the spread."}, "known_errors": ["Against measurements on small molecules, ωB97M-V missed three of our five marks. Its reaction enthalpies are off by 7 kJ/mol on average (8%) in 27 cases with no transition metal, which passed, and by 20 (24%) in 14 with one, which missed. Its 16 rates of abstraction are off threefold on average, which passed. Its 12 other rates are off twentyfold, and their changes between like cases by 106%, which missed. The worst are its only two of transition metals: Ti(NMe2)4 with NH3 is ten million times too slow, for no known reason, and Fe(CO)4 with H2, which changes spin, 20,000 times too fast. Its 20 activation energies are off by 7 kJ/mol (42%), which missed. In that order CCSD(T), which lacks that Ti case, is off by 6%, 16%, elevenfold, eightfold and 21%. Four more cases have no calculated rate. Nearly all the rates are of silanes and germanes, and none is of Mo, W, Ru, Rh or Ir, nor of an exchange between centres, a silylation, an addition to an oxo or a transfer of O.", "In 47 random cases with a rate, most of them small, a separate search from other random starts gave one over ten times higher in 1 (2%), by 300,000 times, and over ten times lower in 2.", "DFT refines only the potential's lowest saddle for a stage, unless that fails. "], "molecules": {"GeCl3I": {"spin": "singlet", "reacting_bonds": ["Ge–Cl 2.12 Å, order 1.10"], "charges_e": ["Ge +0.36"], "dipole_D": 1.1, "symmetry_number": 3}, "HI": {"spin": "singlet", "reacting_bonds": ["H–I 1.61 Å, order 0.99"], "dipole_D": 0.51, "symmetry_number": 1}, "GeCl2I2": {"spin": "singlet", "reacting_bonds": ["Ge–I 2.45 Å, order 1.09"], "charges_e": ["Ge +0.31"], "dipole_D": 1.12, "symmetry_number": 2}, "HCl": {"spin": "singlet", "reacting_bonds": ["H–Cl 1.28 Å, order 0.99"], "dipole_D": 1.26, "symmetry_number": 1}}, "reaction_enthalpy_at_298_K_kJ_mol": {"ωB97M-V": -6.8, "PW6B95-D3(BJ)": -11.3, "PBE0-D3(BJ)": -12.0, "r²SCAN-D4": -7.4, "CCSD(T)": -10.8, "range": "5.2 kJ/mol, 54% of their mean size", "signs": "agree"}, "of_which_zero_point_kJ_mol": 1.8, "reaction_entropy_at_298_K_J_mol_K": 0.5, "ωB97M-V_reaction_free_energy_at_1_bar_kJ_mol": {"100 °C": -6.8, "200 °C": -6.5, "300 °C": -6.1, "400 °C": -5.8}, "paths": [{"whole_spin": "singlet", "tries": 192, "path": "The lowest found. A lower one may exist.", "stages": [{"saddle_between": "the reactants' complex and the products' complex, by descents in DFT", "imaginary_mode_cm-1": "538i", "enthalpy_over_the_free_reactants_at_298_K_kJ_mol": {"ωB97M-V": 141.4, "PW6B95-D3(BJ)": 124.9, "PBE0-D3(BJ)": 114.3, "r²SCAN-D4": 113.8, "CCSD(T)": 141.9, "range": "28.1 kJ/mol, 22% of their mean size", "signs": "agree"}, "of_which_zero_point_kJ_mol": -1.7, "entropy_at_298_K_J_mol_K": -140.1, "parting": ["Ge–Cl 2.39 Å, order 0.61", "H–I 1.96 Å, order 0.40"], "forming": ["Ge–I 2.82 Å, order 0.64", "H–Cl 1.47 Å, order 0.56"], "charge_on_the_first_reactants_atoms_e": 0.03, "structure_Å": "Cl 0.00 0.00 0.00; Ge -1.80 -0.81 0.92; Cl -3.22 0.29 -0.21; Cl -1.11 -2.92 0.04; I -1.30 -0.28 3.27; I -3.86 -2.57 1.71; H -2.36 -3.32 0.69"}]}], "rates": {"°C": [100, 200, 300, 400], "log10_rate_constant_cm3_per_molecule_and_s": {"ωB97M-V": [-33.5, -29.2, -26.4, -24.4], "PW6B95-D3(BJ)": [-31.2, -27.4, -24.9, -23.1], "PBE0-D3(BJ)": [-29.7, -26.2, -23.9, -22.3], "r²SCAN-D4": [-29.6, -26.2, -23.9, -22.2], "CCSD(T)": [-33.6, -29.3, -26.4, -24.4], "range": [4.0, 3.1, 2.5, 2.2]}, "ωB97M-V_log10_chance_per_collision": [-23.9, -19.6, -16.9, -14.9], "ωB97M-V_limited_at_300_°C_by": "a saddle", "ωB97M-V_tunnelling_factor_at_the_highest_saddle": [1.2, 1.1, 1.1, 1.1]}, "run_times": ["search over shapes, conformers and spins, with the learned potential OrbMol-v2, 4 runs (2 to 5 atoms): 7 to 18 s each on 4 vCPUs (AMD EPYC, Intel Xeon).", "ωB97X-D3(BJ) relaxations and vibrations, and single points in four functionals, in PySCF, 2 runs (5 atoms): 207 to 410 s each on 8 vCPUs (AMD EPYC, Intel Xeon).", "ωB97X-D3(BJ) relaxations and vibrations, and single points in four functionals, in PySCF, 2 runs (2 atoms): 8 to 11 s each on 4 vCPUs (AMD EPYC).", "search for a reaction's path, with the learned potential OrbMol-v2, 2 runs (7 atoms): 126 to 204 s each on 16 vCPUs (AMD EPYC).", "ωB97X-D3(BJ) saddle search and vibrations, and single points in four functionals, in PySCF (7 atoms): 3,041 s on 8 vCPUs (Intel Xeon).", "CCSD(T) in a triple-zeta basis, and MP2 in that and a quadruple-zeta one, in PySCF, 2 runs (5 to 7 atoms): 1,126 to 1,786 s each on 16 vCPUs (AMD EPYC).", "CCSD(T) in a triple-zeta basis, and MP2 in that and a quadruple-zeta one, in PySCF (5 atoms): 455 s on 8 vCPUs (AMD EPYC).", "CCSD(T) in a triple-zeta basis, and MP2 in that and a quadruple-zeta one, in PySCF, 2 runs (2 atoms): 4 to 5 s each on 4 vCPUs (AMD EPYC)."]}